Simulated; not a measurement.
{"material": "I4/mcm CuAl₂(211) on C2/c Y₂GeO₅(20-1)", "family": "metals on semiconductors and insulators", "design": {"substrate": "Y2GeO5", "film": "CuAl2", "fit": 1}, "method": "One abrupt interface between two stoichiometric slabs in vacuum, at 0 K, with the film strained to the substrate. Indices are on the axes of each space group's standard setting. Each crystal was relaxed beforehand in r²SCAN+rVV10 in VASP. The learned potential PET-MAD ranked its faces and endings, and with D3 chose the arrangement, and but for magnetic metals and some other magnets set the film's thinning and inner displacements and each slab's far face, which DFT holds as they are. r²SCAN+rVV10 in our DFT code (PAW, 480 eV, dipole correction) relaxed up to 6 Å on each side of the interface, and the same atoms of each slab alone, for up to three pairs of endings. The values are those of the pair with the highest work of separation less the cost of its two cuts, which is the potential's less what the bare slabs gain in DFT. Band edges are those of the unstrained bulk crystals in HSE06, plus any spin–orbit shift from r²SCAN in VASP, lined up by the atoms' potentials in each slab's middle, and followed to the interface along any field there.", "check_against_measurements": {"summary": "The barriers were compared with published measurements on 249 pairs, whatever face was measured and with a pair's two barriers related by its measured gap, and were 0.45 eV off for electrons and 0.53 for holes (root mean square), with the largest misses on wide gaps. Their differences between two substrates under one metal beat predicting none, though for electrons only narrowly without the gaps of over 5 eV, but those between two metals on one substrate didn't: they were 0.44 eV off against 0.38, though 70% of those measured at 0.2 eV or more had the right sign. The works were compared with those of 62 pairs, mostly from liquid drops on ceramics or glass and then raised by 28% (the median by which the solid metals' calculated surface energies exceed their liquids' measured surface tensions), and were 0.76 J/m² too high on average, most of all on nitrides, SiC and diamond, and their differences were worse than predicting none (1.04 against 0.54 J/m²). The dipole is unchecked. Where two metals' barriers were calculated to differ by 0.65 eV or more, the measured difference was typically a third of that, so a ranking of metals is the calculation's, and may not hold in real contacts. The 25 electron barriers that were calculated at 0.6 eV or less, with 1.5 eV or more for holes, were 0.5 eV too low on average. About a fifth of the library was added after this comparison: most of its magnets, ordered alloys and semimetals, every crystal of over 24 atoms, and those with Pr, Nd or a noble gas. Eleven electron barriers with those metals, seven of them Cr's, were then 0.77 eV off, or 0.43 without Cr on BN, which was 2.2 eV too low. Three more were stopped unfinished.", "properties": {"electron barrier": {"bar": "missed, with an error in a change of substrate of 0.63 eV, against a bar of 0.40 and 1.31 for predicting no change", "least_change_taken_as_resolved": "0.65 eV"}, "hole barrier": {"bar": "missed, with an error in a change of substrate of 0.80 eV, against a bar of 0.40 and 1.71 for predicting no change", "least_change_taken_as_resolved": "0.8 eV"}}, "failed": {"a barrier's change between two metals on one substrate": "an error of 0.44 eV, against a bar of 0.40 and 0.38 for predicting no change", "work of separation": "an error in a change of 1.04 J/m², against a bar of 0.45 and 0.54 for predicting no change"}}, "known_limit": "Against measurements of liquid metals on crystals with a gap, this method's works of separation did worse than predicting no change. They are those of ideal, clean faces, and can be many times the measured ones, above all on diamond, SiC and nitrides. Our DFT code often warns that a k-mesh, which is shifted off Γ, lacks the crystal's symmetry. For 107 bulk crystals with that warning, the HSE06 gaps were within 0.1 eV of VASP's. Its effect on the slabs is untested.", "warnings": ["Only those faces of Y₂GeO₅ that have small cells were tried, so it may have one of lower energy.", "Nothing tests how far the two crystals would react in time, or whether this interface could be grown. Other faces, endings or oxygen contents can give very different values."], "caution": "Some of these results are doubtful; see the notes after them.", "substrate": {"formula": "Y2GeO5", "space_group": "C2/c", "lattice_lengths_A": [14.874, 6.804, 10.409], "face": "(20-1)", "cells_in_the_ending": 1, "outer_planes_before_relaxing": "O, YO at 1.2 Å, YGeO at 1.5 Å, O₂ at 1.8 Å", "on_the_relaxed_bare_face": "each element's outermost atom lies at a depth of 0.0 Å for O, 1.1 Å for Y and 1.2 Å for Ge", "hse06_gap_eV": 5.86, "r2scan_rvv10_gap_without_spin_orbit_coupling_eV": 4.73, "spin_orbit_coupling_included": true, "bare_ionisation_energy_eV": 7.55, "bare_electron_affinity_eV": 1.69}, "film": {"formula": "CuAl2", "space_group": "I4/mcm", "lattice_lengths_A": [5.99, 5.99, 4.791], "face": "(211)", "cells_in_the_ending": 1, "outer_planes_before_relaxing": "CuAl, Al₂ at 0.6 Å, CuAl at 1.1 Å, CuAl at 2.4 Å", "on_the_relaxed_bare_face": "each element's outermost atom lies at a depth of 0.0 Å for Cu and 0.4 Å for Al", "note": "The lattice lengths are the unstrained crystal's, and the bare levels the strained film's.", "bare_work_function_eV": 4.23}, "fit": "5 cells of CuAl₂(211) on 3 of Y₂GeO₅(20-1), with [1-31] along [112], in 184.6 Å² and 390 atoms; the film is strained by +4.7% and −4.1% in the plane and +0.1% along its normal", "values": {"electron_barrier_eV": 1.46, "hole_barrier_eV": 4.4, "work_of_separation_J_per_m2": 1.19, "shortest_distance_across_A": 1.8, "interface_dipole_eV": 1.08}, "standard_errors": {}, "definitions": {"electron_barrier_eV": "The substrate's conduction edge less the Fermi level.", "hole_barrier_eV": "The Fermi level less the substrate's valence edge.", "work_of_separation_J_per_m2": "The energy to part the interface into two relaxed slabs, with the film still strained.", "shortest_distance_across_A": "The shortest distance between an atom of the substrate and one of the film.", "interface_dipole_eV": "How far joining raises the film's levels against the substrate's, from where a common vacuum level puts them."}, "search": ["the learned potential PET-MAD, with D3's dispersion, relaxed 32 placings, and has a work of separation of 1.35 J/m² for this one", "Y₂GeO₅ ends, before relaxing and in one cell of its face, in O, YO at 1.2 Å, YGeO at 1.5 Å, O₂ at 1.8 Å", "CuAl₂ ends, before relaxing and in one cell of its face, in CuAl, Al₂ at 0.6 Å, CuAl at 1.1 Å, CuAl at 2.4 Å"], "other_endings": [], "bonding": "shortest distance across 1.80 Å (Al–O, the film's atom first); contacts within 1.17 times their covalent radii and 0.7 Å of both atoms' shortest: Al–O 4.9 per nm² at 1.80–2.05 Å, Al–Ge 0.5 per nm² at 2.64 Å, Cu–Y 3.3 per nm² at 2.78–3.58 Å, Al–Y 2.2 per nm² at 3.02–3.54 Å", "structure": {"cell_A": [[3.402, 9.044, 0.0], [-17.009, 9.044, 0.0], [0.0, 0.0, 43.2]], "symbols": "O O Y O Y Ge O O O O Ge Y O Y O O O O Y O Y Ge O O O O Ge Y O Y O O O O Y O Y Ge O O O O Ge Y O Y O O O O Y O Y Ge O O O O Ge Y O Y O O O O Y O Y Ge O O O O Ge Y O Y O O O O Y O Y Ge O O O O Ge Y O Y O O O O Y O Y Ge O O O O Ge Y O Y O O O O Y O Y Ge O O O O Ge Y O Y O O O O Y O Y Ge O O O O Ge Y O Y O O O O Y O Y Ge O O O O Ge Y O Y O O O O Y O Y Ge O O O O Ge Y O Y O O O O Y O Y Ge O O O O Ge Y O Y O O O O Y O Y Ge O O O O Ge Y O Y O O O O Y O Y Ge O O O O Ge Y O Y O O O O Y O Y Ge O O O O Ge Y O Y O O Cu Al Al Al Al Cu Cu Al Al Al Al Cu Cu Al Al Al Al Cu Cu Al Al Al Al Cu Cu Al Al Al Al Cu Cu Al Al Al Al Cu Cu Al Al Al Al Cu Cu Al Al Al Al Cu Cu Al Al Al Al Cu Cu Al Al Al Al Cu Cu Al Al Al Al Cu Cu Al Al Al Al Cu Cu Al Al Al Al Cu Cu Al Al Al Al Cu Cu Al Al Al Al Cu Cu Al Al Al Al Cu Cu Al Al Al Al Cu Cu Al Al Al Al Cu Cu Al Al Al Al Cu Cu Al Al Al Al Cu Cu Al Al Al Al Cu Cu Al Al Al Al Cu Cu Al Al Al Al Cu Cu Al Al Al Al Cu Cu Al Al Al Al Cu", "substrate_atoms": 240, "positions_from_the_learned_potential_A": [[-9.9, 14.47, 6.91], [-3.73, 10.54, 7.63], [-8.44, 9.95, 8.01], [-8.43, 12.21, 8.05], [-10.55, 12.73, 8.16], [-9.55, 15.65, 8.1], [-5.88, 13.57, 8.47], [-14.08, 7.99, 8.0], [-6.62, 10.74, 9.05], [-10.23, 14.82, 9.57], [-7.06, 12.46, 9.1], [-9.03, 6.67, 9.16], [-11.37, 7.18, 8.68], [-4.79, 9.51, 9.22], [-16.19, 8.91, 9.62], [-4.25, 11.63, 10.13], [-7.66, 13.02, 10.64], [-9.56, 6.58, 11.2], [-8.53, 15.04, 11.36], [-11.61, 8.64, 11.5], [-16.15, 8.83, 11.83], [-10.83, 12.04, 11.79], [-7.33, 9.85, 12.0], [-10.13, 13.59, 12.17], [-10.19, 16.18, 12.45], [-9.72, 10.91, 12.51], [-12.96, 8.76, 12.66], [-7.69, 11.97, 12.67], [-5.44, 12.15, 12.86], [-11.96, 14.74, 12.99], [-7.47, 14.21, 13.21], [-12.55, 16.84, 13.79], [-5.75, 9.25, 14.27], [-7.47, 11.88, 14.85], [-5.15, 11.35, 15.07], [-8.84, 4.9, 15.2], [-7.69, 14.12, 15.39], [-12.96, 17.33, 15.4], [-9.72, 15.18, 15.55], [-10.19, 9.91, 15.61], [-10.22, 12.45, 16.08], [-10.7, 7.19, 16.14], [-10.85, 14.07, 16.29], [-12.72, 8.24, 16.3], [-14.98, 8.42, 16.5], [-8.45, 11.02, 16.62], [-6.13, 10.48, 16.84], [-7.86, 13.11, 17.42], [-11.26, 14.57, 17.9], [-12.94, 8.16, 18.49], [-11.86, 16.66, 18.7], [-8.17, 10.22, 18.83], [-5.91, 10.4, 19.02], [-7.45, 13.61, 19.03], [-10.7, 11.45, 19.18], [-10.21, 6.17, 19.27], [-10.19, 8.73, 19.71], [-6.32, 12.51, 19.8], [-9.55, 10.34, 19.93], [-11.09, 13.54, 19.9], [-8.81, 13.71, 20.18], [-11.97, 7.29, 20.24], [-10.88, 15.76, 20.51], [-5.9, 9.34, 21.04], [-9.17, 10.8, 21.58], [-10.8, 13.41, 22.16], [-8.59, 12.91, 22.41], [-8.89, 15.42, 22.6], [-11.27, 15.64, 22.61], [-6.16, 9.85, 22.67], [-9.76, 7.73, 22.74], [-6.91, 11.42, 22.99], [-6.63, 14.13, 23.39], [-14.14, 8.67, 23.27], [-10.85, 6.63, 23.56], [-9.35, 9.77, 23.62], [-4.62, 10.19, 23.44], [-5.02, 12.42, 23.78], [-9.68, 11.92, 24.23], [-11.0, 7.28, 25.23], [0.3, 5.42, 6.91], [-10.53, 10.54, 7.63], [-15.25, 9.95, 8.01], [-15.23, 12.21, 8.05], [-0.34, 3.69, 8.16], [0.66, 6.6, 8.1], [-12.68, 13.57, 8.47], [-0.47, 7.99, 8.0], [-13.42, 10.74, 9.05], [-0.02, 5.78, 9.57], [-13.87, 12.46, 9.1], [-12.43, 15.72, 9.16], [2.24, 7.18, 8.68], [-11.59, 9.51, 9.22], [-2.59, 8.91, 9.62], [-11.05, 11.63, 10.13], [-14.46, 13.02, 10.64], [-12.96, 15.63, 11.2], [1.68, 5.99, 11.36], [2.0, 8.64, 11.5], [-2.54, 8.83, 11.83], [-0.63, 2.99, 11.79], [-14.14, 9.85, 12.0], [0.08, 4.54, 12.17], [0.01, 7.14, 12.45], [0.49, 1.87, 12.51], [0.65, 8.76, 12.66], [-14.5, 11.97, 12.67], [-12.24, 12.15, 12.86], [-1.75, 5.7, 12.99], [-14.28, 14.21, 13.21], [-2.35, 7.79, 13.79], [-12.55, 9.25, 14.27], [-14.28, 11.88, 14.85], [-11.96, 11.35, 15.07], [-12.24, 13.94, 15.2], [-14.5, 14.12, 15.39], [-2.75, 8.29, 15.4], [0.49, 6.13, 15.55], [0.01, 0.86, 15.61], [-0.01, 3.41, 16.08], [-14.1, 16.23, 16.14], [-0.65, 5.03, 16.29], [0.89, 8.24, 16.3], [-1.37, 8.42, 16.5], [-15.26, 11.02, 16.62], [-12.94, 10.48, 16.84], [-14.66, 13.11, 17.42], [-1.05, 5.52, 17.9], [0.67, 8.16, 18.49], [-1.65, 7.62, 18.7], [-14.98, 10.22, 18.83], [-12.72, 10.4, 19.02], [-14.25, 13.61, 19.03], [-0.49, 2.41, 19.18], [-13.59, 15.21, 19.27], [-13.61, 17.79, 19.71], [-13.13, 12.51, 19.83], [-16.36, 10.35, 19.89], [-0.88, 4.52, 19.9], [1.37, 4.71, 20.11], [1.67, 7.29, 20.26], [-0.66, 6.74, 20.48], [-12.56, 9.35, 21.02], [-15.9, 10.91, 21.47], [-0.6, 4.43, 22.1], [-15.24, 13.02, 22.28], [1.44, 6.38, 22.49], [-0.83, 6.64, 22.66], [-12.97, 9.79, 22.65], [-13.2, 16.84, 22.68], [-13.67, 11.4, 22.84], [-13.27, 14.2, 23.14], [-0.41, 8.75, 23.42], [-14.21, 15.72, 23.7], [-16.1, 9.85, 23.37], [-11.54, 10.06, 23.62], [-11.92, 12.41, 23.75], [0.74, 3.04, 24.02], [-0.62, 6.1, 24.87], [-6.5, 5.42, 6.91], [-0.33, 1.49, 7.63], [-1.64, 9.95, 8.01], [-5.03, 3.17, 8.05], [-3.75, 12.73, 8.16], [-6.15, 6.6, 8.1], [-2.48, 4.53, 8.47], [-7.28, 7.99, 8.0], [0.19, 10.74, 9.05], [-6.83, 5.78, 9.57], [-3.66, 3.41, 9.1], [-2.22, 6.67, 9.16], [-4.57, 7.18, 8.68], [2.02, 9.51, 9.22], [-9.39, 8.91, 9.62], [-0.85, 2.58, 10.13], [-4.25, 3.97, 10.64], [-2.75, 6.58, 11.2], [-5.13, 5.99, 11.36], [-4.8, 8.64, 11.5], [-9.34, 8.83, 11.83], [-4.03, 12.04, 11.79], [-0.53, 9.85, 12.0], [-6.72, 4.54, 12.17], [-6.79, 7.14, 12.45], [-2.91, 10.91, 12.51], [-6.16, 8.76, 12.66], [-4.29, 2.92, 12.67], [-2.03, 3.1, 12.86], [-8.56, 5.7, 12.99], [-4.07, 5.16, 13.21], [-9.15, 7.79, 13.79], [1.05, 9.25, 14.27], [-4.07, 2.84, 14.85], [-1.75, 2.3, 15.07], [-2.03, 4.9, 15.2], [-4.29, 5.08, 15.39], [-9.56, 8.29, 15.4], [-6.31, 6.13, 15.55], [-3.39, 9.91, 15.61], [-3.41, 12.45, 16.08], [-3.89, 7.19, 16.14], [-7.45, 5.03, 16.29], [-5.91, 8.24, 16.3], [-8.17, 8.42, 16.5], [-1.65, 11.02, 16.62], [0.67, 10.48, 16.84], [-4.46, 4.07, 17.42], [-7.86, 5.52, 17.9], [-6.13, 8.16, 18.49], [-8.45, 7.62, 18.7], [-1.37, 10.22, 18.83], [-2.51, 1.35, 19.02], [-4.05, 4.56, 19.03], [-3.89, 11.45, 19.18], [-3.41, 6.17, 19.27], [-3.41, 8.75, 19.74], [-2.95, 3.47, 19.86], [-2.75, 10.36, 19.92], [-7.7, 4.5, 19.89], [-5.46, 4.71, 20.11], [-5.16, 7.3, 20.2], [-7.5, 6.74, 20.51], [0.94, 9.35, 21.02], [-2.35, 10.91, 21.52], [-7.46, 4.45, 22.16], [-5.08, 3.95, 22.27], [-5.42, 6.46, 22.41], [-7.74, 6.64, 22.61], [0.66, 9.87, 22.64], [-2.85, 7.86, 22.75], [-3.52, 2.39, 22.93], [-3.2, 5.13, 23.21], [-7.26, 8.7, 23.43], [-3.97, 6.7, 23.37], [-2.39, 9.93, 23.53], [-1.24, 1.21, 23.42], [-1.61, 3.44, 23.7], [-6.07, 3.24, 24.15], [-4.45, 7.09, 25.01], [-2.25, 10.53, 36.29], [0.35, 7.21, 35.92], [-2.52, 8.19, 35.76], [-3.37, 2.86, 35.87], [-1.65, 5.41, 35.48], [-0.31, 9.5, 35.3], [-3.3, 6.62, 34.0], [-2.04, 10.55, 33.78], [1.08, 6.0, 33.49], [-1.02, 7.9, 33.43], [-2.68, 1.57, 33.15], [-1.47, 5.51, 32.9], [0.3, 4.43, 31.7], [-3.25, 6.57, 31.47], [-1.5, 9.28, 31.18], [-2.2, 3.93, 31.12], [-0.43, 6.62, 30.85], [-2.68, 1.51, 30.64], [-2.21, 7.65, 29.5], [0.28, 4.39, 29.21], [-2.67, 5.31, 28.85], [-0.03, 8.98, 28.83], [-3.02, 9.88, 28.71], [-0.4, 6.56, 28.27], [1.32, 5.34, 27.13], [-2.09, 7.83, 27.07], [-0.26, 10.33, 26.49], [-1.16, 5.13, 26.35], [0.37, 7.33, 25.9], [-2.67, 9.95, 26.32], [-7.01, 8.73, 36.29], [-4.41, 5.4, 35.92], [-7.29, 6.39, 35.76], [-4.73, 10.1, 35.87], [-6.41, 3.6, 35.48], [-5.07, 7.69, 35.3], [-8.06, 4.81, 34.0], [-6.8, 8.74, 33.78], [-3.68, 4.19, 33.49], [-5.79, 6.09, 33.43], [-4.04, 8.8, 33.15], [-6.24, 3.7, 32.9], [-4.46, 2.62, 31.7], [-8.01, 4.76, 31.47], [-6.26, 7.47, 31.18], [-3.57, 11.17, 31.12], [-5.23, 4.83, 30.76], [-4.04, 8.74, 30.61], [-6.97, 5.96, 29.29], [-4.44, 2.64, 29.13], [-3.84, 12.55, 28.9], [-4.75, 7.26, 28.71], [-7.75, 8.22, 28.47], [-5.19, 4.79, 28.08], [-3.36, 3.73, 26.9], [-6.69, 6.32, 26.78], [-4.93, 8.58, 26.24], [-5.81, 3.3, 25.94], [-3.91, 6.01, 26.39], [-7.46, 8.3, 25.68], [-11.77, 6.92, 36.29], [-5.78, 12.64, 35.92], [-8.65, 13.62, 35.76], [-9.49, 8.29, 35.87], [-7.77, 10.83, 35.48], [-9.83, 5.88, 35.3], [-9.42, 12.04, 34.0], [-11.56, 6.93, 33.78], [-5.04, 11.42, 33.49], [-7.15, 13.33, 33.43], [-8.8, 6.99, 33.15], [-7.6, 10.93, 32.9], [-5.82, 9.86, 31.7], [-9.37, 12.0, 31.47], [-7.62, 14.71, 31.18], [-8.33, 9.36, 31.12], [-6.59, 12.06, 30.86], [-8.76, 7.0, 30.55], [-8.32, 13.16, 29.35], [-5.77, 9.89, 29.17], [-8.78, 10.79, 28.86], [-9.54, 5.5, 28.84], [-9.11, 15.37, 28.52], [-6.35, 12.1, 28.38], [-4.64, 11.02, 26.99], [-7.67, 13.4, 26.84], [-9.44, 6.96, 26.35], [-7.08, 10.53, 26.61], [-5.06, 13.43, 26.64], [-9.55, 14.58, 26.14], [-13.13, 14.15, 36.29], [-10.54, 10.83, 35.92], [-13.41, 11.81, 35.76], [-10.85, 15.53, 35.87], [-12.53, 9.02, 35.48], [-11.19, 13.12, 35.3], [-14.18, 10.24, 34.0], [-12.92, 14.17, 33.78], [-9.8, 9.61, 33.49], [-11.91, 11.52, 33.43], [-10.16, 14.23, 33.15], [-12.36, 9.12, 32.9], [-10.59, 8.05, 31.7], [-14.13, 10.19, 31.47], [-12.39, 12.9, 31.18], [-13.09, 7.55, 31.12], [-11.32, 10.23, 30.72], [-10.12, 14.2, 30.58], [-13.1, 11.25, 29.34], [-10.48, 8.14, 28.99], [-13.66, 8.9, 28.8], [-10.9, 12.58, 28.83], [-13.87, 13.49, 28.56], [-11.3, 10.24, 27.93], [-9.32, 9.44, 26.84], [-13.18, 11.33, 26.8], [-11.75, 13.96, 26.65], [-12.08, 8.27, 26.48], [-9.7, 11.94, 26.06], [-13.91, 13.44, 25.97], [-0.89, 3.3, 36.29], [-15.3, 9.02, 35.92], [-1.16, 0.96, 35.76], [1.39, 4.67, 35.87], [-13.89, 16.26, 35.48], [-15.95, 11.31, 35.3], [1.46, 8.43, 34.0], [-0.68, 3.32, 33.78], [-14.57, 7.8, 33.49], [-16.67, 9.71, 33.43], [-14.93, 12.42, 33.15], [-13.72, 16.36, 32.9], [-11.95, 15.28, 31.7], [1.51, 8.38, 31.47], [-0.14, 2.04, 31.18], [-14.45, 14.78, 31.12], [-12.71, 17.48, 30.79], [-14.89, 12.35, 30.58], [2.47, 9.45, 29.41], [-11.89, 15.28, 29.16], [2.04, 7.05, 28.84], [-15.77, 10.84, 28.71], [-1.74, 2.65, 28.71], [-12.8, 17.37, 28.21], [-10.93, 16.34, 26.95], [2.3, 9.35, 26.85], [1.02, 3.09, 25.79], [-13.74, 15.91, 26.28], [-15.18, 9.53, 26.36], [-1.32, 2.65, 26.38]], "relaxed_positions_A": [[-9.9, 14.47, 6.91], [-3.73, 10.54, 7.63], [-8.44, 9.95, 8.01], [-8.43, 12.21, 8.05], [-10.55, 12.73, 8.16], [-9.55, 15.65, 8.1], [-5.88, 13.57, 8.47], [-14.08, 7.99, 8.0], [-6.62, 10.74, 9.05], [-10.23, 14.82, 9.57], [-7.06, 12.46, 9.1], [-9.03, 6.67, 9.16], [-11.37, 7.18, 8.68], [-4.79, 9.51, 9.22], [-16.19, 8.91, 9.62], [-4.25, 11.63, 10.13], [-7.66, 13.02, 10.64], [-9.56, 6.58, 11.2], [-8.53, 15.04, 11.36], [-11.61, 8.64, 11.5], [-16.15, 8.83, 11.83], [-10.83, 12.04, 11.79], [-7.33, 9.85, 12.0], [-10.13, 13.59, 12.17], [-10.19, 16.18, 12.45], [-9.72, 10.91, 12.51], [-12.96, 8.76, 12.66], [-7.69, 11.97, 12.67], [-5.44, 12.15, 12.86], [-11.96, 14.74, 12.99], [-7.47, 14.21, 13.21], [-12.55, 16.84, 13.79], [-5.75, 9.25, 14.27], [-7.47, 11.88, 14.85], [-5.15, 11.35, 15.07], [-8.84, 4.9, 15.2], [-7.69, 14.12, 15.39], [-12.96, 17.33, 15.4], [-9.72, 15.18, 15.55], [-10.19, 9.91, 15.61], [-10.22, 12.45, 16.08], [-10.7, 7.19, 16.14], [-10.85, 14.07, 16.29], [-12.72, 8.24, 16.3], [-14.98, 8.42, 16.5], [-8.45, 11.02, 16.62], [-6.13, 10.48, 16.84], [-7.86, 13.11, 17.42], [-11.26, 14.57, 17.9], [-12.94, 8.16, 18.49], [-11.86, 16.66, 18.7], [-8.17, 10.22, 18.83], [-5.91, 10.4, 19.02], [-7.45, 13.61, 19.03], [-10.7, 11.45, 19.18], [-10.23, 6.18, 19.24], [-10.19, 8.73, 19.69], [-6.3, 12.51, 19.75], [-9.56, 10.35, 19.94], [-11.08, 13.53, 19.93], [-8.81, 13.7, 20.18], [-11.96, 7.29, 20.28], [-10.88, 15.76, 20.49], [-5.88, 9.35, 21.0], [-9.2, 10.81, 21.58], [-10.82, 13.41, 22.15], [-8.61, 12.92, 22.44], [-8.91, 15.44, 22.56], [-11.28, 15.64, 22.61], [-6.2, 9.87, 22.62], [-9.83, 7.71, 22.66], [-6.9, 11.47, 22.88], [-6.66, 14.14, 23.35], [-14.19, 8.7, 23.19], [-10.9, 6.64, 23.56], [-9.42, 9.73, 23.61], [-4.68, 10.2, 23.43], [-5.06, 12.44, 23.77], [-9.7, 11.87, 24.23], [-11.01, 7.4, 25.19], [0.3, 5.42, 6.91], [-10.53, 10.54, 7.63], [-15.25, 9.95, 8.01], [-15.23, 12.21, 8.05], [-0.34, 3.69, 8.16], [0.66, 6.6, 8.1], [-12.68, 13.57, 8.47], [-0.47, 7.99, 8.0], [-13.42, 10.74, 9.05], [-0.02, 5.78, 9.57], [-13.87, 12.46, 9.1], [-12.43, 15.72, 9.16], [2.24, 7.18, 8.68], [-11.59, 9.51, 9.22], [-2.59, 8.91, 9.62], [-11.05, 11.63, 10.13], [-14.46, 13.02, 10.64], [-12.96, 15.63, 11.2], [1.68, 5.99, 11.36], [2.0, 8.64, 11.5], [-2.54, 8.83, 11.83], [-0.63, 2.99, 11.79], [-14.14, 9.85, 12.0], [0.08, 4.54, 12.17], [0.01, 7.14, 12.45], [0.49, 1.87, 12.51], [0.65, 8.76, 12.66], [-14.5, 11.97, 12.67], [-12.24, 12.15, 12.86], [-1.75, 5.7, 12.99], [-14.28, 14.21, 13.21], [-2.35, 7.79, 13.79], [-12.55, 9.25, 14.27], [-14.28, 11.88, 14.85], [-11.96, 11.35, 15.07], [-12.24, 13.94, 15.2], [-14.5, 14.12, 15.39], [-2.75, 8.29, 15.4], [0.49, 6.13, 15.55], [0.01, 0.86, 15.61], [-0.01, 3.41, 16.08], [-14.1, 16.23, 16.14], [-0.65, 5.03, 16.29], [0.89, 8.24, 16.3], [-1.37, 8.42, 16.5], [-15.26, 11.02, 16.62], [-12.94, 10.48, 16.84], [-14.66, 13.11, 17.42], [-1.05, 5.52, 17.9], [0.67, 8.16, 18.49], [-1.65, 7.62, 18.7], [-14.98, 10.22, 18.83], [-12.72, 10.4, 19.02], [-14.25, 13.61, 19.03], [-0.49, 2.41, 19.18], [-13.61, 15.22, 19.24], [-13.61, 17.79, 19.69], [-13.11, 12.51, 19.78], [-16.36, 10.36, 19.9], [-0.87, 4.52, 19.93], [1.38, 4.71, 20.13], [1.67, 7.3, 20.3], [-0.67, 6.75, 20.48], [-12.56, 9.35, 21.0], [-15.94, 10.92, 21.47], [-0.62, 4.45, 22.12], [-15.27, 13.03, 22.32], [1.41, 6.39, 22.53], [-0.88, 6.65, 22.69], [-13.0, 9.82, 22.61], [-13.24, 16.82, 22.59], [-13.66, 11.46, 22.75], [-13.28, 14.21, 23.13], [-0.5, 8.79, 23.35], [-14.2, 15.74, 23.68], [-16.17, 9.82, 23.37], [-11.6, 10.07, 23.61], [-11.94, 12.42, 23.77], [0.71, 3.01, 24.03], [-0.61, 6.22, 24.92], [-6.5, 5.42, 6.91], [-0.33, 1.49, 7.63], [-1.64, 9.95, 8.01], [-5.03, 3.17, 8.05], [-3.75, 12.73, 8.16], [-6.15, 6.6, 8.1], [-2.48, 4.53, 8.47], [-7.28, 7.99, 8.0], [0.19, 10.74, 9.05], [-6.83, 5.78, 9.57], [-3.66, 3.41, 9.1], [-2.22, 6.67, 9.16], [-4.57, 7.18, 8.68], [2.02, 9.51, 9.22], [-9.39, 8.91, 9.62], [-0.85, 2.58, 10.13], [-4.25, 3.97, 10.64], [-2.75, 6.58, 11.2], [-5.13, 5.99, 11.36], [-4.8, 8.64, 11.5], [-9.34, 8.83, 11.83], [-4.03, 12.04, 11.79], [-0.53, 9.85, 12.0], [-6.72, 4.54, 12.17], [-6.79, 7.14, 12.45], [-2.91, 10.91, 12.51], [-6.16, 8.76, 12.66], [-4.29, 2.92, 12.67], [-2.03, 3.1, 12.86], [-8.56, 5.7, 12.99], [-4.07, 5.16, 13.21], [-9.15, 7.79, 13.79], [1.05, 9.25, 14.27], [-4.07, 2.84, 14.85], [-1.75, 2.3, 15.07], [-2.03, 4.9, 15.2], [-4.29, 5.08, 15.39], [-9.56, 8.29, 15.4], [-6.31, 6.13, 15.55], [-3.39, 9.91, 15.61], [-3.41, 12.45, 16.08], [-3.89, 7.19, 16.14], [-7.45, 5.03, 16.29], [-5.91, 8.24, 16.3], [-8.17, 8.42, 16.5], [-1.65, 11.02, 16.62], [0.67, 10.48, 16.84], [-4.46, 4.07, 17.42], [-7.86, 5.52, 17.9], [-6.13, 8.16, 18.49], [-8.45, 7.62, 18.7], [-1.37, 10.22, 18.83], [-2.51, 1.35, 19.02], [-4.05, 4.56, 19.03], [-3.89, 11.45, 19.18], [-3.42, 6.18, 19.23], [-3.4, 8.75, 19.73], [-2.92, 3.47, 19.8], [-2.75, 10.36, 19.92], [-7.69, 4.5, 19.91], [-5.45, 4.7, 20.12], [-5.16, 7.3, 20.22], [-7.5, 6.74, 20.48], [0.94, 9.36, 20.99], [-2.37, 10.92, 21.53], [-7.47, 4.46, 22.15], [-5.12, 3.96, 22.31], [-5.45, 6.45, 22.41], [-7.79, 6.66, 22.59], [0.61, 9.89, 22.6], [-2.92, 7.85, 22.76], [-3.52, 2.45, 22.85], [-3.21, 5.14, 23.22], [-7.34, 8.73, 23.31], [-4.02, 6.69, 23.41], [-2.47, 9.92, 23.55], [-1.3, 1.2, 23.41], [-1.63, 3.42, 23.7], [-6.1, 3.23, 24.18], [-4.56, 7.04, 25.03], [-2.2, 10.51, 36.33], [0.39, 7.19, 35.97], [-2.48, 8.17, 35.8], [-3.33, 2.84, 35.92], [-1.6, 5.38, 35.53], [-0.26, 9.48, 35.35], [-3.25, 6.59, 34.05], [-1.99, 10.53, 33.82], [1.12, 5.97, 33.53], [-0.98, 7.88, 33.47], [-2.64, 1.54, 33.2], [-1.43, 5.48, 32.95], [0.34, 4.41, 31.74], [-3.21, 6.55, 31.51], [-1.46, 9.25, 31.22], [-2.16, 3.91, 31.17], [-0.4, 6.59, 30.89], [-2.62, 1.48, 30.68], [-2.19, 7.63, 29.54], [0.3, 4.36, 29.25], [-2.7, 5.28, 28.9], [-0.01, 8.95, 28.85], [-2.97, 9.89, 28.72], [-0.43, 6.53, 28.32], [1.29, 5.31, 27.17], [-2.18, 7.77, 27.14], [-0.33, 10.35, 26.57], [-1.2, 5.18, 26.35], [0.36, 7.37, 26.03], [-2.73, 9.86, 26.31], [-6.97, 8.7, 36.33], [-4.37, 5.38, 35.97], [-7.24, 6.36, 35.8], [-4.69, 10.08, 35.92], [-6.37, 3.57, 35.53], [-5.03, 7.67, 35.35], [-8.02, 4.78, 34.05], [-6.76, 8.72, 33.82], [-3.64, 4.16, 33.53], [-5.74, 6.07, 33.47], [-4.0, 8.78, 33.2], [-6.19, 3.67, 32.95], [-4.42, 2.6, 31.74], [-7.97, 4.74, 31.51], [-6.22, 7.45, 31.22], [-3.52, 11.14, 31.17], [-5.19, 4.81, 30.81], [-3.99, 8.73, 30.67], [-6.96, 5.94, 29.36], [-4.41, 2.63, 29.18], [-3.89, 12.52, 28.94], [-4.76, 7.25, 28.76], [-7.76, 8.22, 28.52], [-5.24, 4.76, 28.12], [-3.4, 3.73, 26.96], [-6.79, 6.28, 26.86], [-5.03, 8.58, 26.3], [-5.87, 3.22, 25.99], [-3.98, 6.01, 26.44], [-7.53, 8.3, 25.86], [-11.73, 6.89, 36.33], [-5.73, 12.61, 35.97], [-8.6, 13.6, 35.8], [-9.45, 8.27, 35.92], [-7.73, 10.81, 35.53], [-9.79, 5.86, 35.35], [-9.38, 12.02, 34.05], [-11.52, 6.91, 33.82], [-5.0, 11.4, 33.53], [-7.1, 13.3, 33.47], [-8.76, 6.97, 33.2], [-7.55, 10.91, 32.95], [-5.78, 9.83, 31.74], [-9.33, 11.98, 31.51], [-7.58, 14.68, 31.22], [-8.29, 9.33, 31.17], [-6.55, 12.04, 30.9], [-8.73, 6.97, 30.62], [-8.3, 13.14, 29.38], [-5.73, 9.86, 29.21], [-8.81, 10.77, 28.91], [-9.52, 5.51, 28.84], [-9.11, 15.34, 28.49], [-6.35, 12.07, 28.42], [-4.64, 11.0, 27.02], [-7.7, 13.42, 26.88], [-9.56, 6.97, 26.42], [-7.15, 10.56, 26.65], [-5.12, 13.39, 26.64], [-9.58, 14.57, 26.06], [-13.09, 14.13, 36.33], [-10.49, 10.8, 35.97], [-13.37, 11.79, 35.8], [-10.81, 15.5, 35.92], [-12.49, 9.0, 35.53], [-11.15, 13.1, 35.35], [-14.14, 10.21, 34.05], [-12.88, 14.15, 33.82], [-9.76, 9.59, 33.53], [-11.87, 11.49, 33.47], [-10.12, 14.2, 33.2], [-12.32, 9.1, 32.95], [-10.54, 8.02, 31.74], [-14.09, 10.17, 31.51], [-12.34, 12.87, 31.22], [-13.05, 7.53, 31.17], [-11.31, 10.21, 30.77], [-10.08, 14.18, 30.62], [-13.11, 11.21, 29.36], [-10.52, 8.14, 29.02], [-13.69, 8.85, 28.85], [-10.9, 12.59, 28.86], [-13.88, 13.46, 28.59], [-11.33, 10.28, 27.93], [-9.39, 9.44, 26.89], [-13.3, 11.29, 26.83], [-11.75, 13.94, 26.65], [-12.16, 8.33, 26.46], [-9.7, 11.94, 26.06], [-13.94, 13.42, 26.02], [-0.84, 3.28, 36.33], [-15.26, 8.99, 35.97], [-1.12, 0.94, 35.8], [1.43, 4.65, 35.92], [-13.85, 16.24, 35.53], [-15.91, 11.29, 35.35], [1.51, 8.4, 34.05], [-0.63, 3.29, 33.82], [-14.52, 7.78, 33.53], [-16.63, 9.69, 33.47], [-14.88, 12.4, 33.2], [-13.68, 16.34, 32.95], [-11.9, 15.26, 31.74], [1.56, 8.36, 31.51], [-0.1, 2.02, 31.22], [-14.41, 14.76, 31.17], [-12.66, 17.46, 30.83], [-14.86, 12.32, 30.63], [2.51, 9.44, 29.42], [-11.89, 15.24, 29.2], [2.04, 7.02, 28.89], [-15.75, 10.85, 28.67], [-1.72, 2.64, 28.73], [-12.81, 17.32, 28.23], [-10.96, 16.3, 26.98], [2.28, 9.39, 26.86], [1.0, 3.07, 25.8], [-13.78, 15.9, 26.28], [-15.21, 9.45, 26.33], [-1.35, 2.7, 26.4]], "largest_force_eV_per_A": 0.05}, "notes_on_the_results": {"warnings": ["The joined cell has rearranged, moving an atom of O in Y₂GeO₅ by 3.1 Å, and another search could end elsewhere.", "The crystals have begun to react or mix, and the values include that. These atoms have lost at least half of their shortest bonds to their own crystal, and are bonded to the other: 1 O of Y₂GeO₅ (from Ge to Al)."]}, "run_times": ["structure search with the learned potential PET-MAD and D3 (390 atoms): 1,374 s on 16 vCPUs (AMD EPYC).", "r²SCAN+rVV10 potentials and edges of a bulk crystal in our DFT code (32 atoms): 24 s on 16 vCPUs (Intel Xeon).", "HSE06 band edges of a bulk crystal in our DFT code (32 atoms): 8 s on 60 vCPUs (AMD EPYC).", "r²SCAN+rVV10 relaxation of a slab in our DFT code (390 atoms): 2,792 s on 60 vCPUs (Intel Xeon).", "r²SCAN+rVV10 single point of a slab in our DFT code, 2 runs (240 to 390 atoms): 167 to 506 s each on 60 vCPUs (AMD EPYC, Intel Xeon).", "r²SCAN+rVV10 relaxation of a slab in our DFT code, 2 runs (150 to 240 atoms): 186 to 304 s each on 16 vCPUs (AMD EPYC).", "r²SCAN+rVV10 single point of a slab in our DFT code (150 atoms): 124 s on 16 vCPUs (AMD EPYC)."]}